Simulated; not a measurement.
{"formula": "Ca6Cu3Ge5", "space_group": "Cm", "property": "plasma frequency and Fermi velocity", "method": {"name": "r²SCAN", "program": "The DFT code and BoltzTraP2 26.3.1", "known_error": "In our tests on 28 metals, its plasma frequencies missed the measured ones by 13% in the median and were mostly too high, most of all in the magnets Fe and FeSn, at 1.7 and 2.6 times the measured."}, "notes": ["BoltzTraP2 interpolated the bands from 614 irreducible k-points. The sums over the Fermi surface are at 300 K, without spin–orbit coupling. The plasma frequency is Drude's, unscreened. All electrons are taken to have one mean free path λ, which isn't calculated. Correlations that make electrons heavier are left out."], "values": {"plasma_frequency_eV": 2.39, "rms_fermi_velocity_1e5_m_per_s": 3.67, "resistivity_times_mean_free_path_1e-16_ohm_m2": 36.8, "lowest_plasma_frequency_eV": 0.74, "highest_plasma_frequency_eV": 3.46, "resistivity_times_mean_free_path_along_best_axis_1e-16_ohm_m2": 18.2, "resistivity_times_mean_free_path_along_worst_axis_1e-16_ohm_m2": 239}, "structure": {"cell": {"a": 10.602, "b": 4.425, "c": 14.091, "beta": 111.2}, "sites": [["Ca", "2a", 0, 0, 0], ["Ca", "2a", 0.0577, 0, 0.5338], ["Ca", "2a", 0.1355, 0, 0.3051], ["Ca", "2a", 0.1982, 0, 0.8413], ["Ca", "2a", 0.3478, 0, 0.1577], ["Ca", "2a", 0.8505, 0, 0.6868], ["Cu", "2a", 0.3465, 0, 0.522], ["Cu", "2a", 0.4705, 0, 0.3823], ["Cu", "2a", 0.8386, 0, 0.3228], ["Ge", "2a", 0.4887, 0, 0.8427], ["Ge", "2a", 0.5567, 0, 0.6847], ["Ge", "2a", 0.642, 0, 0.1554], ["Ge", "2a", 0.7084, 0, 0.9977], ["Ge", "2a", 0.7306, 0, 0.4585]], "relaxed_in": "r²SCAN", "starting_structure": "a guess, made by putting other elements into another crystal's structure, and relaxing or resizing it with learned potentials"}, "ground_state": {"method": "r²SCAN", "program": "dft", "energy_above_hull_meV_per_atom": 23, "magnetic_order": "none"}, "notes_on_the_results": {"notes": ["The plasma frequency is 3.46 eV along b, 2.14 at 2° from a and 0.74 at 2° from the normal to the ab plane, with a root mean square of 2.39. On their own k-mesh, these sums have 0.36 states per eV and atom at the Fermi level.", "The resistivity times λ is 18.2 × 10⁻¹⁶ Ω m² along b, 44.5 at 3° from a and 239 at 3° from the normal to the ab plane, with a harmonic mean of 36.8."]}, "run_times": {"this_property": ["r²SCAN single point with band energies, 5 runs (14 atoms, 144 k-points): from 27 s (bands at 82 k-points) to 1.9 min (bands at 614 k-points) on 16 vCPUs (AMD EPYC), summing to 4.6 min.", "BoltzTraP2, band interpolation and Boltzmann transport, 3 runs (14 atoms, 4 bands): from 3 s (82 irreducible k-points) to 6 s (614 irreducible k-points) on 4 vCPUs (AMD EPYC), summing to 12 s.", "Together these used 75 vCPU-minutes."]}}